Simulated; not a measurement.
{"film": "amorphous In–Ga–Zn oxide (In:Ga:Zn = 4:1:1)", "defect": "one added F", "series": "Added F atoms in amorphous In–Ga–Zn oxide (In:Ga:Zn = 4:1:1), from site to site", "method": "Plane-wave PAW DFT in our DFT code, at the one k-point (¼, ¼, ¼) and at the film's own fixed lattice. r²SCAN found the structures, with the middle of a smooth cutoff at 330 eV in the searches and then at 540 eV. HSE06, DD-PBE0 and HISS are single points at those structures, at 510 eV. DD-PBE0 has 1/ε∞ = 0.257 of exact exchange, by the film's calculated ε∞, and HISS is a double range-separated hybrid. An even number of electrons was relaxed without spin, and then tested for a lower magnetic state in r²SCAN, but not in the hybrids. \"HSE06, relaxed\" is no single point, but has each structure converged again in HSE06. At each charge DFT relaxed starting structures about the site. Where a first round of those gave a form of the wanted sort, with an even number of electrons, a learned potential proposed more. The lowest form of that sort was taken, which needn't be the lowest in the cell. Where hops were searched, it then settled, step by step, into any lower minimum that it reaches with its charge kept, either over less than 0.2 eV or, if that minimum is no hop away, by a way no higher than its lowest hop. The film wasn't annealed about it. Only the ion F⁻ was searched, between the film's atoms or in the place of an O that it pushes out. The first starts lay within about 3.5 Å of the chosen O, and were followed wherever they relaxed to. A hop moves the defect by over 1.5 Å, or changes which anions are bonded to each other. It keeps its charge all the way, and in r²SCAN has a barrier back of at least 0.15 eV. Ways on which the charge leaves for a band weren't aimed at, and don't count. A move of under 2.5 Å counts only if the ion both loses a metal and gains one. Changing places with an O was hardly searched. A hop may only cross the void that it's in, and leaving that can take several times as much, so the lowest doesn't show how mobile it is. A hop's barrier is r²SCAN's highest saddle over the start, with no zero-point energy or correction for images. Where it has several, those within 0.1 eV of that one were tested too, and some lower ones, as where its prefactor is large. Its rate adds the waiting time over any of them that lengthens the wait by a quarter or more in some method. An untested one may still be the slowest. A rate is along that one way, and counts no time in any minimum but the start. A hop's end may fall further. A single hop may be undone, so these aren't the activation energies of diffusion. Climbing-image nudged elastic bands (NEBs) ran towards the likeliest neighbouring minima. A saddle was sought at each hump, and any that converged was relaxed down both sides, until saddles, or NEBs with no hump, joined the two ends, or a few rounds had run. The lowest hops found are given, with each sort of end in turn. Rates are from harmonic transition-state theory with quantum modes and no thermal expansion, times Skodje and Truhlar's tunnelling factor for a parabolic barrier. A prefactor is one saddle's rate divided by exp(−barrier/kT), so it includes the zero-point energy, which the barrier leaves out. Every method's rate has r²SCAN's prefactor, in which any other mode within 15 cm⁻¹ of zero counts as 15. The modes are the whole cell's, at the lower cutoff. Structures and charges are r²SCAN's. A way that was still unjoined after a few rounds of NEBs was dropped, unless those put it under every joined hop, in which case more were run. In, Ga and Zn count as bonded to O, F or N within 2.65, 2.35 and 2.5 Å, and to Cl within 0.35 more. Two anions are bonded within 2.1 Å, or 2.3 with Cl. A metal's count of O leaves out an added O₂. Its bond to O is broken or made if it passes that length by 0.15 Å on both sides.", "film's_making": "The film is modelled by 7 cubic, periodic and stoichiometric cells of 174 atoms, with no surface and no hydrogen of their own. A learned potential cooled each from a melt, at 10 K/ps from 1,900 to 700 K, at no pressure. 1 more of this film's cells was dropped for beginning to crystallise. r²SCAN relaxed the cells to zero pressure, though a cube keeps a shear stress of about 1 GPa, and aged them: it put a vacancy (neutral, and +2) or a proton at each O, or a hydride beside each metal atom, relaxed, undid that and relaxed again, and kept any form that was over 0.04 eV lower with no O–O or metal–metal bond. A wider search can still find lower ones. A sputtered or ALD film isn't made so, and its structure may differ.", "known_errors": "At 14 sites of seven such defects in two compositions, r²SCAN's search was repeated with about twice the starts and paths. Two, of F and Cl in an O's place, found lower starts and hadn't ended. Of the others' 14 lowest barriers, eight stayed within 0.05 eV, and six fell, by 3 to 23%, so a lower hop is often missed. Converged again in cells four times as large, in r²SCAN at the lower cutoff, 13 barriers moved by 0.06 eV (root mean square; 4% of their mean), and one of them by about 20%. Another, which moves 26 atoms, didn't converge there. At the same structures, 94 r²SCAN barriers, none of them O₂'s, differed in VASP by 0.05 eV (root mean square; 4% of their mean), and the oxide ion's by 9%. Against the RPA at the same structures, 131 barriers of F, Cl, N₂ and the oxide ion differed by 8% in r²SCAN, 4% in HSE06, 5% in DD-PBE0 and 14% in HISS (root mean squares, over their mean of 1.3 eV). These defects' prefactors weren't tested, and nor was the harmonic approximation.", "lab_check": "We know of no measured barrier or rate that is surely this defect's, so these values are unchecked.", "cell": {"atoms": "In48 Ga12 Zn12 O102", "side_Å": 13.24, "film's_density_g/cm³": 6.37}, "site": "cell 7, site 169, an O that was chosen at random, apart from its cell's others", "charges": [{"charge": "−1", "start": {"it_is": "a fluoride ion", "its_anions": [{"atom": "F", "its_metals_(and_how_many_O_each_has)": "Ga at 1.88 Å (3 O), In at 2.33 Å (5 O)", "Bader_charge_e": -0.8}]}, "search": "21 relaxations at neighbouring places, 27 NEBs and 20 saddles, some of which may be the same", "hops": [{"hop": "F moves to another place", "its_move_Å": 5.84, "its_metals": {"kept": "none", "lost": "InGa", "gained": "In3"}, "saddles_on_the_way": 4, "film's_change": {"furthest_move": "F by 5.84 Å", "move_over_0.5_Å": "1 F, 12 O, 1 Zn and 1 In", "bonds_broken": "4 In–O and 2 Zn–O", "bonds_made": "4 In–O, 2 Ga–O and 2 Zn–O"}, "saddle": {"its_unstable_mode_moves_most": "F", "its_anions": [{"atom": "F", "its_metals_(and_how_many_O_each_has)": "In at 2.08 Å (5 O), In at 2.23 Å (5 O)", "Bader_charge_e": -0.8}], "atoms_within_3.5_Å_of_the_moving_F_xyz": "F 0.00 0.00 0.00; In -1.52 -0.05 -1.43; In 1.39 -0.20 1.73; O 2.14 -1.30 0.16; Ga -1.37 0.57 2.03; O 0.08 1.69 1.87; O -2.47 0.39 0.56; O -0.68 -2.00 -1.71; O 1.19 0.01 -2.48; O -0.37 -0.90 2.59; In 0.85 -2.84 -0.50; Zn -0.44 3.17 0.72; O -1.91 1.89 -1.97", "imaginary_wavenumber_cm⁻¹": 62}, "end": {"it_is": "a fluoride ion", "its_anions": [{"atom": "F", "its_metals_(and_how_many_O_each_has)": "In at 2.17 Å (5 O), In at 2.27 Å (5 O), In at 2.52 Å (5 O)", "Bader_charge_e": -0.81}]}, "end_over_the_start_eV": {"r²SCAN": -0.33, "HSE06": -0.24, "DD-PBE0": -0.23, "HISS": -0.14, "HSE06, relaxed": -0.21}, "barrier_eV": {"r²SCAN": 0.68, "HSE06": 0.66, "DD-PBE0": 0.65, "HSE06, relaxed": 0.68}, "barrier's_range_across_methods": {"eV": 0.1, "percent_of_their_mean": 16}, "zero-point_change_eV": 0.05, "other_saddles_that_slow_it": [{"over_r²SCAN's_highest_eV": {"r²SCAN": -0.19, "HSE06": -0.05, "DD-PBE0": -0.04, "HISS": 0.12}, "imaginary_wavenumber_cm⁻¹": 81, "zero-point_change_eV": -0.04, "prefactor_THz": {"100 °C": 2.1, "250 °C": 1.7, "400 °C": 1.6}}], "rates": {"100 °C": {"prefactor_THz": 0.038, "log10_of_the_rate_per_second": {"r²SCAN": 1.3, "HSE06": 1.7, "DD-PBE0": 1.8, "HISS": 2.5, "HSE06, relaxed": 1.4}, "range_in_decades": 1.2}, "250 °C": {"prefactor_THz": 0.044, "log10_of_the_rate_per_second": {"r²SCAN": 4.0, "HSE06": 4.3, "DD-PBE0": 4.4, "HISS": 4.9, "HSE06, relaxed": 4.1}, "range_in_decades": 0.9}, "400 °C": {"prefactor_THz": 0.047, "log10_of_the_rate_per_second": {"r²SCAN": 5.5, "HSE06": 5.7, "DD-PBE0": 5.8, "HISS": 6.2, "HSE06, relaxed": 5.6}, "range_in_decades": 0.7}}, "notes": ["Its rates count the other saddle given too, while the barrier and the prefactor beside them are those of r²SCAN's highest alone. A height over it is from single points at both saddles, as the search left them, with spin tested only at a narrow gap. Relaxed HSE06 takes HSE06's.", "Much of the cell rearranges on the way, so its barrier and prefactor may depend strongly on the cell's size."]}, {"hop": "F moves to another place", "its_move_Å": 4.91, "its_metals": {"kept": "none", "lost": "InGa", "gained": "InGa2"}, "saddles_on_the_way": 1, "film's_change": {"furthest_move": "F by 4.91 Å", "move_over_0.5_Å": "1 F, 7 O, 1 Ga, 1 In and 1 Zn", "bonds_broken": "1 Ga–O and 1 Zn–O", "bonds_made": "3 In–O and 2 Ga–O"}, "saddle": {"its_unstable_mode_moves_most": "F", "its_anions": [{"atom": "F", "its_metals_(and_how_many_O_each_has)": "Zn at 2.05 Å (4 O), In at 2.11 Å (5 O)", "Bader_charge_e": -0.79}], "atoms_within_3.5_Å_of_the_moving_F_xyz": "F 0.00 0.00 0.00; Zn 0.59 0.80 1.80; In 0.41 -2.06 0.06; O 1.36 2.09 0.49; O -0.86 -1.80 -1.64; O 1.05 -1.27 2.03; Ga 1.91 1.78 -1.19; O 0.81 1.34 -2.68; In -0.28 -0.60 -3.15; O -1.11 1.55 2.63; Zn -2.69 -1.46 -1.12; O -1.20 -2.72 1.60; O 2.22 -2.36 -1.21; O -3.39 0.26 -0.81", "imaginary_wavenumber_cm⁻¹": 51}, "end": {"it_is": "a fluoride ion", "its_anions": [{"atom": "F", "its_metals_(and_how_many_O_each_has)": "Ga at 1.97 Å (5 O), Ga at 2.27 Å (4 O), In at 2.31 Å (4 O)", "Bader_charge_e": -0.81}]}, "end_over_the_start_eV": {"r²SCAN": -0.35, "HSE06": -0.35, "DD-PBE0": -0.36, "HISS": -0.38, "HSE06, relaxed": -0.34}, "barrier_eV": {"r²SCAN": 0.79, "HSE06": 0.82, "DD-PBE0": 0.82, "HISS": 0.88, "HSE06, relaxed": 0.84}, "barrier's_range_across_methods": {"eV": 0.09, "percent_of_their_mean": 11}, "zero-point_change_eV": -0.01, "rates": {"100 °C": {"prefactor_THz": 1.6, "log10_of_the_rate_per_second": {"r²SCAN": 1.6, "HSE06": 1.2, "DD-PBE0": 1.2, "HISS": 0.3, "HSE06, relaxed": 0.9}, "range_in_decades": 1.3}, "250 °C": {"prefactor_THz": 1.6, "log10_of_the_rate_per_second": {"r²SCAN": 4.6, "HSE06": 4.3, "DD-PBE0": 4.3, "HISS": 3.7, "HSE06, relaxed": 4.1}, "range_in_decades": 0.9}, "400 °C": {"prefactor_THz": 1.6, "log10_of_the_rate_per_second": {"r²SCAN": 6.3, "HSE06": 6.1, "DD-PBE0": 6.1, "HISS": 5.6, "HSE06, relaxed": 5.9}, "range_in_decades": 0.7}}}], "barriers_of_the_other_hops_that_were_found,_in_r²SCAN_at_the_lower_cutoff_eV": [1.27, 1.31], "notes": ["r²SCAN's search also met a minimum 0.45 eV under the start, with the defect 5.0 Å away and 10 of the atoms moved by over 0.5 Å."]}], "note_on_the_runs": "A run of rough relaxations has up to four, with the time of all and the steps of the longest.", "run_times": ["rough r²SCAN relaxations of a search, in our DFT code, 6 runs (175 atoms): 197 to 1,597 s each on 4 vCPUs (AMD EPYC, Intel Xeon).", "rough r²SCAN bands, with their saddles and descents, in our DFT code, 27 runs (175 atoms): 203 to 4,433 s each on 4 vCPUs (AMD EPYC, Intel Xeon).", "r²SCAN saddle search and single point, in our DFT code, 2 runs (175 atoms): 220 to 687 s each on 8 vCPUs (AMD EPYC, Intel Xeon).", "single points in HSE06, DD-PBE0, HISS, with the search for lower states, in our DFT code, 4 runs (175 atoms): 46 to 57 s each on one H100.", "HSE06 saddle search and single point, in our DFT code, 2 runs (175 atoms): 34 to 43 s each on one H100.", "r²SCAN relaxation and single point, in our DFT code, 2 runs (175 atoms): 183 to 526 s each on 8 vCPUs (AMD EPYC, Intel Xeon).", "HSE06 relaxation and single point, in our DFT code, 2 runs (175 atoms): 24 s each on one H100.", "the whole cell's rough r²SCAN force constants, by finite differences, in our DFT code, 5 runs (175 atoms): 233 to 257 s each on one H100.", "single points in r²SCAN, HSE06, DD-PBE0, HISS, with the search for lower states, in our DFT code, 3 runs (175 atoms): 44 to 69 s each on one H100."]}